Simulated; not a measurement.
{"property": "how strain changes a point defect's energies", "host": "θ-Al2O3", "formula": "Al2O3", "defect": "Mg on a site of Al paired with a vacancy of O", "symbol": "Mg_Al–v_O", "method": "Plane-wave PAW DFT, in a supercell of 190 sites with one k-point away from Γ, Gaussian smearing of 0.01 eV and no symmetry, at 0 K and without vibrations, dispersion or spin–orbit coupling. Each charge starts from its own lowest site, structure and spin, which a search of many sites, rebonded shapes and random moves had found in r²SCAN and HSE06, without strain and with an older build. HSE06 relaxed the atoms to 0.005 eV/Å without strain, and to 0.01 at each strain of the series. DD-r²SCAN and r²SCAN each moved the atoms again, without strain. Each method has its own lattice and elastic constants, and its cutoff's middle is 510 eV in HSE06, 570 eV in DD-r²SCAN and 570 eV in r²SCAN. DD-r²SCAN is a dielectric-dependent global hybrid on r²SCAN, whose 33.2% of exact exchange is the inverse of r²SCAN's optical permittivity. Each relaxed cell was searched for lower electronic states. A strained one starts from the unstrained structure and magnetic order, so another form may come lower under strain. Dipoles come from the stress less the perfect supercell's, averaged over the defect's own symmetry. Charged formation energies have Kumagai and Oba's correction, with r²SCAN's static permittivity and its slope in the strain. Their dipoles take the band edge's own slope, in place of the program's estimated offset.", "known_error": "Against measurements, and as a share of their mean size, HSE06 missed the volumes of 12 dopants in Si, Ge, GaAs and diamond by 20% on average, the pressure shifts of 16 levels in Si, Ge, GaAs and InP by 19%, and the traceless dipoles of 6 defects in Si and diamond by 26%, with every clear sign right. Most of those levels' shifts are largely the band's own. No other host was checked, and so no oxide or nitride.", "definitions": "Strain and stress are positive in tension. The conventional cell's a lies along x and its b in the plane of x and y, and tensors are listed as xx, yy, zz, yz, xz and xy. The elastic dipole is minus the formation energy's slope in the strain, with the atoms' chemical potentials fixed. The relaxation volume is that energy's slope in the pressure, where 1 Å³ is 6.24 meV/GPa. It's the crystal's change of volume at a fixed number of sites. An atom's listed neighbours are only its nearest, and may leave out bonds that are over about a tenth longer. So these volumes and the series leave out the new site that a vacancy's atom may take elsewhere, which its formation volume and enthalpy would include. A charged defect's values depend on where its electrons go, and have the Fermi level tied to the valence band's top unless they name the conduction band. Where a strain splits either edge, dipoles and slopes take its mean, while the series takes the highest valence state and the lowest conduction one. Under biaxial strain the crystal is a film on the named plane with a free face, and under uniaxial stress a bar along the named direction with free sides, both by linear elasticity. The values hold only for the printed form and its copies under the host's symmetry. Any form on an unlike site or along an unlike bond wasn't strained, though it can lie close in energy and have slopes of the other sign.", "notes": [], "host_crystal": {"space_group": "C2/m", "a_b_c_Å": {"HSE06": [11.802, 2.908, 5.615], "DD-r²SCAN": [11.706, 2.886, 5.578], "r²SCAN": [11.809, 2.91, 5.621]}, "β_in_HSE06_degrees": 104.1, "volume_per_atom_Å3": {"HSE06": 9.35, "DD-r²SCAN": 9.14, "r²SCAN": 9.37}, "bulk_modulus_GPa": {"HSE06": 203, "DD-r²SCAN": 219, "r²SCAN": 203}, "elastic_constants_in_HSE06_GPa": {"C11": 295, "C12": 123, "C13": 148, "C15": -30, "C22": 427, "C23": 72, "C25": 16, "C33": 443, "C35": 16, "C44": 81, "C46": 23, "C55": 112, "C66": 132}, "band_gap_eV": {"HSE06": 6.6, "DD-r²SCAN": 8.9, "r²SCAN": 5.57}, "gap_under_pressure_meV_per_GPa": {"HSE06": 45.4, "DD-r²SCAN": 45.2, "r²SCAN": 44.9}, "dipole_to_add_per_unit_charge_for_the_conduction_band_in_HSE06_eV": [8.7, 9.1, 10.5, 0.0, -1.7, 0.0]}, "states": [{"charge": 1, "net_spin_μB": 0, "structure_in_HSE06": {"point_group_within_0.1_Å": "1", "in_words": "One Mg has 5 O at 1.93 to 2.09 Å, and lies 0.19 Å from a site of Al, which in the perfect crystal has 6 neighbours at a mean 1.92 Å. One Al lies between the sites, with 3 O at 1.75 to 1.76 Å and 1 Al at 2.52 Å. A site of Al, which in the perfect crystal has 4 neighbours at a mean 1.76 Å, is empty, with 3 O at 1.74 to 1.88 Å from its middle. A site of O, which in the perfect crystal has 3 neighbours at a mean 1.83 Å, is empty, with 1 Mg at 2.05 Å and 1 Al at 2.18 Å from its middle. The host's other largest moves are Al by 0.32 Å.", "nearest_atoms_Å": ["Al 0.44 0.39 2.00", "Mg -0.03 -1.19 -2.07", "O 0.96 1.82 1.14", "O 0.96 -1.04 1.15", "O -1.31 0.39 2.24", "O 1.83 -1.04 -1.55", "O -0.46 -2.62 -0.79", "O 0.04 -2.66 -3.41", "O -1.97 -1.01 -2.60", "O 0.07 0.52 -3.27", "Al -0.01 2.05 -2.19", "Al 1.48 0.40 4.29"]}, "Bader_charges_and_volumes_in_HSE06": "Mg +1.75 e and 5.0 Å³; Al +2.57 e and 3.3 Å³; the perfect host's Al +2.58 e and 3.3 Å³; the perfect host's O -1.72 e and 13.4 Å³", "elastic_dipole_eV": {"HSE06": [4.7, 3.9, 13.2, -1.7, 0.1, -0.2], "DD-r²SCAN": [4.7, 3.9, 13.5, -1.8, 0.1, -0.2], "r²SCAN": [4.5, 3.9, 12.9, -1.7, 0.0, -0.2]}, "relaxation_volume_Å3": {"HSE06": 5.3, "DD-r²SCAN": 4.9, "r²SCAN": 5.2}, "relaxation_volume_with_the_Fermi_level_at_the_conduction_band_Å3": {"HSE06": 12.5, "DD-r²SCAN": 12.2, "r²SCAN": 12.4}, "slopes_of_the_formation_energy": {"meV_per_%_of_biaxial_strain": {"(0 0 1)": {"HSE06": -19, "DD-r²SCAN": -18, "r²SCAN": -20}}, "meV_per_%_of_strain_under_uniaxial_stress": {"[1 0 0]": {"HSE06": 2, "DD-r²SCAN": 4, "r²SCAN": 4}}}}, {"charge": -1, "net_spin_μB": 0, "structure_in_HSE06": {"point_group_within_0.1_Å": "m", "in_words": "One Mg has 5 O at 1.98 to 2.10 Å, and lies on a site of Al, which in the perfect crystal has 6 neighbours at a mean 1.92 Å. A site of O, which in the perfect crystal has 3 neighbours at a mean 1.79 Å, is empty, with 2 Al at 1.61 Å and 1 Mg at 1.88 Å from its middle.", "nearest_atoms_Å": ["Mg -0.93 0.00 -0.16", "Al 1.82 -1.30 0.45", "Al 1.83 1.30 0.45", "O -1.26 -1.55 1.02", "O -1.26 1.56 1.02", "O -2.84 0.00 -0.87", "O -0.77 -1.54 -1.57", "O -0.77 1.54 -1.57"]}, "elastic_dipole_eV": {"HSE06": [4.1, 1.2, 4.4, 0.0, 0.0, 0.0], "DD-r²SCAN": [4.1, 1.1, 4.9, 0.0, -0.1, 0.0], "r²SCAN": [4.1, 1.1, 4.4, 0.0, 0.1, 0.0]}, "relaxation_volume_Å3": {"HSE06": 2.6, "DD-r²SCAN": 2.5, "r²SCAN": 2.6}, "relaxation_volume_with_the_Fermi_level_at_the_conduction_band_Å3": {"HSE06": -4.7, "DD-r²SCAN": -4.8, "r²SCAN": -4.6}, "slopes_of_the_formation_energy": {"meV_per_%_of_biaxial_strain": {"(0 0 1)": {"HSE06": -31, "DD-r²SCAN": -27, "r²SCAN": -30}}, "meV_per_%_of_strain_under_uniaxial_stress": {"[1 0 0]": {"HSE06": -25, "DD-r²SCAN": -22, "r²SCAN": -25}}}}], "levels": [{"transition": "(+1/-1)", "notes": ["These charges' lowest forms are different centres, on unlike sites, along unlike axes or with their parts exchanged. So this level and its shifts hold only if the defect can move from one to the other."], "above_the_valence_band_eV": {"HSE06": 3.77, "DD-r²SCAN": 4.95, "r²SCAN": 2.89}, "growth_of_its_distance_from_the_valence_band_meV_per_GPa": {"HSE06": -8, "DD-r²SCAN": -8, "r²SCAN": -8}, "growth_of_its_distance_from_the_conduction_band_meV_per_GPa": {"HSE06": 54, "DD-r²SCAN": 53, "r²SCAN": 53}}], "agreement_of_the_methods": "Each of the defect's volumes and slopes has 3 methods. Of the 9 that aren't close to zero, they agree on every sign, and their range is a median 6% of the largest size. They agree on the order of the charges' volumes.", "series_in_HSE06": {"hydrostatic_pressure": {"volume_change_%": [-1.5, 0.0, 1.5], "pressure_GPa": [3.14, 0.0, -2.96], "band_gap_eV": [6.74, 6.601, 6.464], "charge_+1": {"change_in_formation_energy_meV": [94, 0, -104], "the_same_at_the_conduction_band_meV": [233, 0, -241], "mean_distance_from_Mg_to_its_5_nearest_O_Å": [1.987, 1.998, 2.01], "mean_distance_from_an_empty_site_of_O_to_its_neighbours_less_any_that_has_left_its_site_Å": [2.103, 2.118, 2.134]}, "charge_-1": {"change_in_formation_energy_meV": [46, 0, -53], "mean_distance_from_Mg_to_its_5_nearest_O_Å": [2.03, 2.04, 2.049], "mean_distance_from_an_empty_site_of_O_to_its_neighbours_Å": [1.683, 1.7, 1.717]}, "(+1/-1)_between_different_centres_above_the_valence_band_eV": [3.745, 3.769, 3.794]}, "biaxial_strain_on_(0 0 1)": {"strain_%": [-2.0, -1.0, 0.0, 1.0, 2.0], "stress_GPa": [-8.42, -4.26, 0.0, 4.25, 8.42], "volume_change_per_unit_strain": 1.5, "band_gap_eV": [6.832, 6.719, 6.601, 6.475, 6.341], "rise_of_the_valence_top_beyond_its_mean_slope_meV": [-4, 0, 0, 0, -1], "charge_+1": {"change_in_formation_energy_meV": [-21, 4, 0, -30, -87], "the_same_at_the_conduction_band_meV": [211, 122, 0, -156, -346], "mean_distance_from_Mg_to_its_5_nearest_O_Å": [1.974, 1.986, 1.998, 2.011, 2.024], "mean_distance_from_an_empty_site_of_O_to_its_neighbours_less_any_that_has_left_its_site_Å": [2.092, 2.105, 2.118, 2.132, 2.145]}, "charge_-1": {"change_in_formation_energy_meV": [41, 24, 0, -37, -90], "mean_distance_from_Mg_to_its_5_nearest_O_Å": [2.021, 2.03, 2.04, 2.05, 2.061], "mean_distance_from_an_empty_site_of_O_to_its_neighbours_Å": [1.661, 1.679, 1.7, 1.721, 1.744]}, "(+1/-1)_between_different_centres_above_the_valence_band_eV": [3.799, 3.779, 3.769, 3.765, 3.767]}, "uniaxial_stress_along_[1 0 0]": {"strain_%": [-1.0, 0.0, 1.0], "stress_GPa": [-2.06, 0.0, 2.1], "volume_change_per_unit_strain": 0.44, "band_gap_eV": [6.627, 6.601, 6.574], "charge_+1": {"change_in_formation_energy_meV": [-8, 0, -2], "the_same_at_the_conduction_band_meV": [18, 0, -28], "mean_distance_from_Mg_to_its_5_nearest_O_Å": [1.995, 1.998, 2.002], "mean_distance_from_an_empty_site_of_O_to_its_neighbours_less_any_that_has_left_its_site_Å": [2.124, 2.118, 2.113]}, "charge_-1": {"change_in_formation_energy_meV": [23, 0, -26], "mean_distance_from_Mg_to_its_5_nearest_O_Å": [2.041, 2.04, 2.038], "mean_distance_from_an_empty_site_of_O_to_its_neighbours_Å": [1.688, 1.7, 1.712]}, "(+1/-1)_between_different_centres_above_the_valence_band_eV": [3.784, 3.769, 3.756]}}, "run_times": ["HSE06 relaxation and search for lower states of the perfect supercell, in the DFT code (190 atoms): 25 s on one H200.", "HSE06 relaxation and search for lower states, in the DFT code, 2 runs (189 atoms): 28 to 30 s each on one H100.", "HSE06 relaxations and searches for lower states under strain of the perfect supercell, in the DFT code, 3 runs (190 atoms): 43 to 73 s each on one H200.", "HSE06 relaxations and searches for lower states under strain, in the DFT code, 2 runs (189 atoms): 175 to 178 s each on one H100.", "DD-r²SCAN relaxation and search for lower states of the perfect supercell, in the DFT code (190 atoms): 34 s on one H200.", "DD-r²SCAN relaxation and search for lower states, in the DFT code, 2 runs (189 atoms): 36 to 38 s each on one H100.", "r²SCAN relaxation and search for lower states of the perfect supercell, in the DFT code (190 atoms): 121 s on 8 vCPUs (AMD EPYC).", "r²SCAN relaxation and search for lower states, in the DFT code, 2 runs (189 atoms): 162 to 166 s each on 8 vCPUs (Intel Xeon)."]}